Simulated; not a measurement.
{"series": "Wet etching by HF₂⁻, with 3 further water molecules: SiF₃ bound to a metal through O", "what_changes": "the group that leaves", "about": "These values are gathered from the members' own records, and the series may have further members that aren't given here. A pair of members is compared in the methods that have both. The methods disagree on it if two put it in opposite orders, each by more than any stated margin, and it's otherwise too close to tell if one is within that margin. Signs are counted likewise. A percentage is null where the mean size is within the margin. Agreement between methods doesn't show that they're right.", "quantities": [{"quantity": "the free-energy barrier at 25 °C, in kJ/mol, as the largest rise from the separate reactants, their complex or an intermediate", "methods_and_checks": ["Each cluster is a free molecule, whose name gives the bond that breaks after a dash, or as atoms 1 and 2 of its SMILES, and one step's rate isn't a film's etch rate. The functionals' values are def2-TZVPD single points by PySCF 2.15.1, in SMD water unless another continuum is named, on B3LYP-D4's structures, which a learned potential proposed, and with B3LYP-D4's vibrations. Any CCSD(T) is Psi4 1.11's DLPNO, with MP2's correction to the basis limit and ωB97M-V's solvation. The separate reactants are the cluster alone, and the etchant with its waters, each at 1 mol/L but for water, which is pure. Every method's barrier is along the path whose top is the lowest found by ωB97M-V, though it may start from a minimum beside that path, and every method's highest free energy is on that same path, which needn't be the lowest by the other methods. These calculations missed their check against measurements. ωB97M-V's barriers are 13 kJ/mol (17%) off on average for molecules in water, and order 49 of 53 clearly different pairs rightly, but its differences are about as far off as the measured ones are large. Against films' etch rates it's 27 kJ/mol (30%) off for Si, Ge and their compounds, and 44 (54%) too low for metals' oxides. It orders only 24 of 35 clear pairs of films rightly, and wrongly makes nitride faster than silica in dilute HF, and Ge slower than Si in H₂O₂.", "A metal starts with at most four neighbours here, fewer than it has in many solids, and so may react far more easily than its film. Its levels include its uptake of water, which is taken to be fast, so they aren't like for like with a nonmetal's. It can take up only the case's own few waters, which it shares with any second metal, so it may still have too few."], "members": [{"member": "SiF₃–OAl(OH)₂(H₂O)", "note": "Associative. Its record lists a doubt.", "ωB97M-V": 44.9, "PBE0-D3(BJ)": 39.2, "r²SCAN-D4": 43.6, "LC-ωPBE-D3(BJ)": 46.8, "ωB97M-V in C-PCM": 45.7}, {"member": "SiF₃–OAl(OH)₃⁻", "note": "Associative. Its record lists a doubt.", "ωB97M-V": 45.1, "PBE0-D3(BJ)": 44.1, "r²SCAN-D4": 30.5, "LC-ωPBE-D3(BJ)": 50.9, "ωB97M-V in C-PCM": 40.8}, {"member": "SiF₃–OGa(OH)₂(H₂O)", "note": "Associative.", "ωB97M-V": 49.0, "PBE0-D3(BJ)": 44.2, "r²SCAN-D4": 48.7, "LC-ωPBE-D3(BJ)": 49.6, "ωB97M-V in C-PCM": 48.8}, {"member": "SiF₃–OTi(OH)₃", "note": "Associative.", "ωB97M-V": 61.7, "PBE0-D3(BJ)": 47.5, "r²SCAN-D4": 50.9, "LC-ωPBE-D3(BJ)": 57.0, "ωB97M-V in C-PCM": 70.6}, {"member": "SiF₃–OZr(OH)₃", "note": "Associative.", "ωB97M-V": 55.6, "PBE0-D3(BJ)": 51.6, "r²SCAN-D4": 53.2, "LC-ωPBE-D3(BJ)": 58.9}, {"member": "SiF₃–OHf(OH)₃", "note": "Associative.", "ωB97M-V": 55.9, "PBE0-D3(BJ)": 51.4, "r²SCAN-D4": 53.2, "LC-ωPBE-D3(BJ)": 58.5, "ωB97M-V in C-PCM": 49.8}]}, {"quantity": "the path's highest free energy above the separate reactants at 25 °C, in kJ/mol", "methods_and_checks": ["Each cluster is a free molecule, whose name gives the bond that breaks after a dash, or as atoms 1 and 2 of its SMILES, and one step's rate isn't a film's etch rate. The functionals' values are def2-TZVPD single points by PySCF 2.15.1, in SMD water unless another continuum is named, on B3LYP-D4's structures, which a learned potential proposed, and with B3LYP-D4's vibrations. Any CCSD(T) is Psi4 1.11's DLPNO, with MP2's correction to the basis limit and ωB97M-V's solvation. The separate reactants are the cluster alone, and the etchant with its waters, each at 1 mol/L but for water, which is pure. Every method's barrier is along the path whose top is the lowest found by ωB97M-V, though it may start from a minimum beside that path, and every method's highest free energy is on that same path, which needn't be the lowest by the other methods. These calculations missed their check against measurements. ωB97M-V's barriers are 13 kJ/mol (17%) off on average for molecules in water, and order 49 of 53 clearly different pairs rightly, but its differences are about as far off as the measured ones are large. Against films' etch rates it's 27 kJ/mol (30%) off for Si, Ge and their compounds, and 44 (54%) too low for metals' oxides. It orders only 24 of 35 clear pairs of films rightly, and wrongly makes nitride faster than silica in dilute HF, and Ge slower than Si in H₂O₂.", "A metal starts with at most four neighbours here, fewer than it has in many solids, and so may react far more easily than its film. Its levels include its uptake of water, which is taken to be fast, so they aren't like for like with a nonmetal's. It can take up only the case's own few waters, which it shares with any second metal, so it may still have too few."], "members": [{"member": "SiF₃–OAl(OH)₂(H₂O)", "ωB97M-V": 6.9, "PBE0-D3(BJ)": 8.1, "r²SCAN-D4": -8.1, "LC-ωPBE-D3(BJ)": 13.7, "ωB97M-V in C-PCM": -9.1}, {"member": "SiF₃–OAl(OH)₃⁻", "ωB97M-V": 45.1, "PBE0-D3(BJ)": 44.1, "r²SCAN-D4": 30.0, "LC-ωPBE-D3(BJ)": 50.9, "ωB97M-V in C-PCM": 40.8}, {"member": "SiF₃–OGa(OH)₂(H₂O)", "ωB97M-V": 16.1, "PBE0-D3(BJ)": 9.0, "r²SCAN-D4": -4.8, "LC-ωPBE-D3(BJ)": 19.1, "ωB97M-V in C-PCM": 4.4}, {"member": "SiF₃–OTi(OH)₃", "ωB97M-V": 27.9, "PBE0-D3(BJ)": 40.1, "r²SCAN-D4": 20.6, "LC-ωPBE-D3(BJ)": 32.2, "ωB97M-V in C-PCM": 24.0}, {"member": "SiF₃–OZr(OH)₃", "ωB97M-V": -22.1, "PBE0-D3(BJ)": -3.4, "r²SCAN-D4": -27.6, "LC-ωPBE-D3(BJ)": -9.8, "ωB97M-V in C-PCM": -42.1}, {"member": "SiF₃–OHf(OH)₃", "ωB97M-V": -25.6, "r²SCAN-D4": -28.7, "ωB97M-V in C-PCM": -54.6}]}]}